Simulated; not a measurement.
{"formula": "SrSc2Pt9", "space_group": "R-3m", "property": "orbital make-up of the electronic states", "method": {"name": "r²SCAN, with Löwdin's projections of the states", "program": "our DFT code", "known_error": "In our tests on 61 crystals, our DFT code and VASP agreed within 0.05 eV on a centre and 1 point on a share nine times in ten, but another choice of orbitals often changes a share by 10 to 60% of itself, and typically moves a centre by 0.1 eV, or by 0.3 for an early metal's d and 0.7 for a metal's p."}, "notes": ["Our DFT code projects the states on free atoms' orbitals, made orthogonal by Löwdin's method, and our own script averages over energy, so counts and shares are approximate.", "A shell's centre is the mean energy of the middle 80% of its filled states, over all its element's atoms, and its marks are the means around their 10% and 90% points. Its count includes its share of the bonds, so a formally empty shell has one too.", "Energies are from the Fermi level, and states are counted down to −12 eV, or −17 for Sc 3d. A shell may have gaps between its marks, so its centre is a mean and needn't be a level. Weight in a distant band can pull a mark far out, and the centre too.", "Densities of states are of both spins, and are converged to about 5%, except beside narrow peaks and in dips. Those at the Fermi level are averaged over about 0.1 eV, so beside a steep edge they take in its tail.", "The rest of the states lies in shells that aren't named, such as most elements' outer s, or in no orbital, as between the atoms. Most metals' empty p shells aren't projected on, so their neighbours' counts and shares take in part of that weight.", "The empty d shell of Sr is projected on for the shares, and not for the counts.", "The d shells of Sr and Sc are wide enough to take in part of the neighbours' states, so their weight in the filled states and at the Fermi level can be too high.", "These states are calculated without spin–orbit coupling, which would split Pt 5d."], "structure": {"cell": {"a": 5.357, "c": 26.027}, "sites": [["Sr", "3a", 0, 0, 0], ["Sc", "6c", 0, 0, 0.1427], ["Pt", "3b", 0, 0, 0.5], ["Pt", "6c", 0, 0, 0.3327], ["Pt", "18h", 0.1636, 0.8364, 0.2461]], "relaxed_in": "r²SCAN", "starting_structure": "a guess, made by putting other elements into a known structure and scaling its cell"}, "values": {"filled_shells": {"Sc 3d": {"electrons_per_atom": 1.7, "centre_eV": -2.88, "lower_mark_eV": -5.6, "upper_mark_eV": -0.5}, "Pt 5d": {"electrons_per_atom": 9.0, "centre_eV": -3.49, "lower_mark_eV": -5.9, "upper_mark_eV": -1.1}}, "states_at_the_fermi_level_per_eV_per_atom": 0.8, "mean_states_per_eV_per_atom_in_ranges_from_the_fermi_level": {"−1.5 to 0 eV": 0.88, "−0.3 to 0 eV": 0.68, "0 to 0.3 eV": 0.72, "0 to 1.5 eV": 0.75}, "shares_at_the_fermi_level_percent": {"Pt 5d": 56, "Sc 3d": 16, "Sr 4d": 4, "the rest": 24}, "states_at_the_fermi_level_per_eV_per_atom_of_its_element": {"Sr 4d": 0.39, "Sc 3d": 0.75, "Pt 5d": 0.6}}, "ground_state": {"method": "r²SCAN", "program": "our DFT code", "energy_above_hull_meV_per_atom": 183, "magnetic_order": "none"}, "notes_on_the_results": {"notes": ["Within 1.5 eV of the Fermi level the density of states, per eV and atom and averaged over about 0.1 eV, is highest (1.51) at −1.35 eV. Within 1.5 eV of the Fermi level it is lowest (0.39) at +0.50 eV."]}, "run_times": {"this_property": ["Our DFT code, r²SCAN single point with density of states, 2 runs (12 atoms, 8×8×8 k-mesh, 15×15×15 k-mesh for the density of states): 41 to 66 s each on 16 vCPUs.", "Of these, the runs added for the analysis of the shells (methods run: r²SCAN) used 18 vCPU-minutes.", "Of these, the runs added for the analysis of the Fermi level (methods run: r²SCAN) used 11 vCPU-minutes.", "A calculation may also rest on runs that weren't added for it."]}}